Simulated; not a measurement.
{"material": "C2/c Ta₂O₅(100) on Pnnm FeSe₂(010)", "family": "junctions of semiconductors and insulators", "design": {"substrate": "FeSe2", "film": "Ta2O5", "fit": 1}, "method": "One abrupt interface between two stoichiometric slabs in vacuum, at 0 K, with the film strained to the substrate. Indices are on the axes of each space group's standard setting. Each crystal was relaxed beforehand in r²SCAN+rVV10 in VASP. The learned potential PET-MAD ranked its faces and endings, and with D3 chose the arrangement, and but for magnetic metals and some other magnets set the film's thinning and inner displacements and each slab's far face, which DFT holds as they are. r²SCAN+rVV10 in our DFT code (PAW, 480 eV, dipole correction) relaxed up to 6 Å on each side of the interface, and the same atoms of each slab alone, for up to three pairs of endings. The values are those of the pair with the highest work of separation less the cost of its two cuts, which is the potential's less what the bare slabs gain in DFT. Band edges are those of the unstrained bulk crystals in HSE06, plus any spin–orbit shift, lined up by the atoms' potentials in each slab's middle, and followed to the interface along any field there. The spin–orbit shifts of FeSe₂ and Ta₂O₅ are from r²SCAN in VASP.", "check_against_measurements": {"summary": "The valence offsets were compared with published measurements on 103 pairs, whatever face was measured, and the conduction offsets on 40, many of them derived from measured gaps. They were 0.91 and 0.93 eV off (root mean square). Half of the valence offsets were within 0.38 eV, but 19 missed by over 1 eV, and the worst by 3.9 eV. Sorted afterwards, those with a face that is said to be made neutral by a partly filled plane, or with a warning of a field, did no better than predicting no change, and those with a gap of over 6 eV were about 1.2 eV off. The work and the dipole are unchecked. About a fifth of the library was added after this comparison: most of its magnets, ordered alloys and semimetals, every crystal of over 24 atoms, and those with Pr, Nd or a noble gas.", "properties": {"valence offset": {"bar": "missed, with a mean error in a change of 0.92 eV, against a bar of 0.35 and 1.76 for predicting no change", "least_change_taken_as_resolved": "0.95 eV"}, "conduction offset": {"bar": "missed, with a mean error in a change of 0.70 eV, against a bar of 0.35 and 1.42 for predicting no change", "least_change_taken_as_resolved": "0.95 eV"}}}, "known_limit": "Our DFT code often warns that a k-mesh, which is shifted off Γ, lacks the crystal's symmetry. For 107 bulk crystals with that warning, the HSE06 gaps were within 0.1 eV of VASP's. Its effect on the slabs is untested.", "warnings": ["This is the B form of Ta₂O₅, which is made under pressure, and not the form of usual films.", "Nothing tests how far the two crystals would react in time, or whether this interface could be grown. Other faces, endings or oxygen contents can give very different values."], "caution": "Some of these results are doubtful; see the notes after them.", "substrate": {"formula": "FeSe2", "space_group": "Pnnm", "lattice_lengths_A": [4.77, 5.745, 3.572], "face": "(010)", "cells_in_the_ending": 1, "outer_planes_before_relaxing": "Se, Fe at 0.8 Å, Se at 1.5 Å, Se at 2.9 Å", "on_the_relaxed_bare_face": "each element's outermost atom lies at a depth of 0.0 Å for Se and 0.9 Å for Fe", "hse06_gap_eV": 1.55, "r2scan_rvv10_gap_without_spin_orbit_coupling_eV": 0.79, "spin_orbit_coupling_included": true, "bare_ionisation_energy_eV": 5.53, "bare_electron_affinity_eV": 3.98}, "film": {"formula": "Ta2O5", "space_group": "C2/c", "lattice_lengths_A": [12.798, 4.838, 5.511], "face": "(100)", "cells_in_the_ending": 1, "outer_planes_before_relaxing": "O₂, Ta₂ at 0.8 Å, O₂ at 1.2 Å, O₂ at 2.5 Å", "on_the_relaxed_bare_face": "each element's outermost atom lies at a depth of 0.0 Å for O and 0.8 Å for Ta", "note": "The lattice lengths are the unstrained crystal's, and the bare levels the strained film's.", "hse06_gap_eV": 4.66, "r2scan_rvv10_gap_without_spin_orbit_coupling_eV": 3.68, "spin_orbit_coupling_included": true, "bare_ionisation_energy_eV": 8.91, "bare_electron_affinity_eV": 4.25}, "fit": "2 cells of Ta₂O₅(100) on 3 of FeSe₂(010), with [010] along [100], in 51.1 Å² and 156 atoms; the film is strained by −1.4% and −2.8% in the plane and +1.5% along its normal", "values": {"valence_offset_eV": -3.06, "conduction_offset_eV": 0.06, "work_of_separation_J_per_m2": 0.82, "shortest_distance_across_A": 2.26, "interface_dipole_eV": 0.33, "alignment": "between types I and II, as the two conduction edges are nearly level"}, "standard_errors": {}, "definitions": {"valence_offset_eV": "The film's valence edge less the substrate's.", "conduction_offset_eV": "The film's conduction edge less the substrate's.", "work_of_separation_J_per_m2": "The energy to part the interface into two relaxed slabs, with the film still strained.", "shortest_distance_across_A": "The shortest distance between an atom of the substrate and one of the film.", "interface_dipole_eV": "How far joining raises the film's levels against the substrate's, from where a common vacuum level puts them."}, "search": ["the learned potential PET-MAD, with D3's dispersion, relaxed 32 placings, and has a work of separation of 0.74 J/m² for this one", "FeSe₂ ends, before relaxing and in one cell of its face, in Se, Fe at 0.8 Å, Se at 1.5 Å, Se at 2.9 Å", "Ta₂O₅ ends, before relaxing and in one cell of its face, in O₂, Ta₂ at 0.8 Å, O₂ at 1.2 Å, O₂ at 2.5 Å"], "other_endings": [], "bonding": "shortest distance across 2.26 Å (O–Fe, the film's atom first); contacts within 1.17 times their covalent radii and 0.7 Å of both atoms' shortest: O–Fe 3.9 per nm² at 2.26–2.27 Å, Ta–Se 5.9 per nm² at 2.81–2.85 Å", "structure": {"cell_A": [[0.0, 4.77, 0.0], [-10.715, 0.0, 0.0], [0.0, 0.0, 56.0]], "symbols": "Se Fe Se Se Fe Se Se Fe Se Se Fe Se Se Fe Se Se Fe Se Se Fe Se Se Fe Se Se Fe Se Se Fe Se Se Fe Se Se Fe Se Se Fe Se Se Fe Se Se Fe Se Se Fe Se Se Fe Se Se Fe Se Se Fe Se Se Fe Se Se Fe Se Se Fe Se Se Fe Se Se Fe Se O O Ta Ta O O O O O O Ta Ta O O O O Ta Ta O O O O O O Ta Ta O O O O Ta Ta O O O O O O Ta Ta O O O O Ta Ta O O O O O O Ta Ta O O O O Ta Ta O O O O O O Ta Ta O O O O Ta Ta O O O O O O Ta Ta O O", "substrate_atoms": 72, "positions_from_the_learned_potential_A": [[-7.14, 3.74, 7.41], [-5.36, 2.48, 8.31], [-7.14, 1.02, 8.89], [-5.36, 3.42, 10.32], [-7.14, 4.76, 11.07], [-5.36, 1.37, 11.82], [-7.14, 3.75, 13.19], [-5.36, 2.39, 13.94], [-7.14, 1.02, 14.69], [-5.36, 3.4, 16.06], [-7.14, 0.0, 16.81], [-5.36, 1.37, 17.56], [-7.14, 3.75, 18.93], [-5.36, 2.39, 19.68], [-7.14, 1.02, 20.43], [-5.36, 3.4, 21.8], [-7.14, 0.0, 22.56], [-5.36, 1.37, 23.31], [-7.14, 3.75, 24.68], [-5.36, 2.38, 25.43], [-7.14, 1.02, 26.17], [-5.37, 3.4, 27.62], [-7.18, 0.1, 28.25], [-5.34, 1.36, 28.99], [-3.57, 3.74, 7.41], [-1.79, 2.48, 8.31], [-3.57, 1.02, 8.89], [-1.79, 3.42, 10.32], [-3.57, 4.76, 11.07], [-1.79, 1.37, 11.82], [-3.57, 3.75, 13.19], [-1.79, 2.39, 13.94], [-3.57, 1.02, 14.69], [-1.79, 3.4, 16.06], [-3.57, 0.0, 16.81], [-1.79, 1.37, 17.56], [-3.57, 3.75, 18.93], [-1.79, 2.39, 19.68], [-3.57, 1.02, 20.43], [-1.79, 3.4, 21.8], [-3.57, 0.0, 22.56], [-1.79, 1.37, 23.31], [-3.57, 3.75, 24.68], [-1.78, 2.38, 25.42], [-3.57, 1.02, 26.17], [-1.75, 3.42, 27.57], [-3.55, 0.07, 28.21], [-1.79, 1.44, 28.97], [-0.0, 3.74, 7.41], [-8.93, 2.48, 8.31], [-0.0, 1.02, 8.89], [-8.93, 3.42, 10.32], [-0.0, 4.76, 11.07], [-8.93, 1.37, 11.82], [0.0, 3.75, 13.19], [-8.93, 2.39, 13.94], [0.0, 1.02, 14.69], [-8.93, 3.4, 16.06], [0.0, 0.0, 16.81], [-8.93, 1.37, 17.56], [0.0, 3.75, 18.93], [-8.93, 2.39, 19.68], [0.0, 1.02, 20.43], [-8.93, 3.4, 21.8], [0.0, 0.0, 22.56], [-8.93, 1.37, 23.31], [-10.71, 3.75, 24.67], [-8.93, 2.38, 25.41], [-10.71, 1.02, 26.17], [-8.94, 3.43, 27.54], [-10.7, 0.1, 28.25], [-8.93, 1.53, 29.01], [-5.6, 3.9, 48.59], [-8.28, 4.37, 48.59], [-7.12, 3.09, 47.74], [-9.8, 0.42, 47.74], [-8.72, 1.99, 47.73], [-6.04, 1.51, 47.73], [-9.66, 4.6, 45.94], [-6.98, 3.67, 45.95], [-7.73, 1.42, 44.61], [-10.41, 2.08, 44.6], [-9.29, 0.53, 44.21], [-6.62, 2.98, 44.22], [-5.68, 4.5, 43.37], [-8.35, 3.78, 43.36], [-9.36, 1.39, 42.26], [-6.69, 2.11, 42.26], [-5.75, 0.58, 41.42], [-8.41, 2.9, 41.41], [-7.3, 4.46, 41.02], [-9.98, 3.82, 41.03], [-8.07, 2.21, 39.67], [-5.42, 1.29, 39.67], [-6.19, 3.82, 38.31], [-8.88, 4.46, 38.31], [-7.75, 2.93, 37.92], [-10.44, 0.61, 37.93], [-9.49, 2.12, 37.08], [-6.81, 1.39, 37.07], [-7.82, 3.77, 35.95], [-10.49, 4.5, 35.95], [-9.56, 3.0, 35.07], [-6.9, 0.54, 35.15], [-5.76, 2.07, 34.72], [-8.45, 1.43, 34.72], [-6.56, 4.56, 33.41], [-9.21, 3.65, 33.28], [-10.19, 1.57, 31.75], [-7.46, 1.97, 31.75], [-6.32, 0.44, 31.68], [-9.03, 3.06, 31.49], [-7.76, 4.33, 30.6], [-5.16, 3.86, 30.9], [-0.24, 3.9, 48.59], [-2.93, 4.37, 48.59], [-1.76, 3.09, 47.74], [-4.44, 0.42, 47.74], [-3.36, 1.99, 47.73], [-0.68, 1.51, 47.73], [-4.3, 4.6, 45.94], [-1.62, 3.67, 45.95], [-2.37, 1.42, 44.61], [-5.05, 2.08, 44.6], [-3.94, 0.53, 44.21], [-1.26, 2.98, 44.22], [-0.32, 4.5, 43.37], [-2.99, 3.78, 43.36], [-4.0, 1.39, 42.26], [-1.33, 2.11, 42.26], [-0.39, 0.58, 41.42], [-3.06, 2.9, 41.41], [-1.95, 4.46, 41.02], [-4.62, 3.82, 41.03], [-2.71, 2.21, 39.67], [-0.06, 1.29, 39.67], [-0.84, 3.82, 38.31], [-3.52, 4.46, 38.31], [-2.39, 2.93, 37.92], [-5.08, 0.61, 37.93], [-4.14, 2.12, 37.08], [-1.45, 1.39, 37.07], [-2.45, 3.78, 35.98], [-5.15, 4.51, 35.98], [-4.22, 2.96, 35.2], [-1.52, 0.53, 35.14], [-0.39, 2.07, 34.72], [-3.07, 1.45, 34.73], [-1.13, 4.54, 33.4], [-3.82, 3.79, 33.51], [-4.75, 1.48, 31.97], [-2.12, 1.94, 31.95], [-1.01, 0.43, 31.65], [-3.67, 3.06, 31.81], [-2.54, 4.27, 30.8], [-10.52, 4.02, 30.56]], "relaxed_positions_A": [[-7.14, 3.74, 7.41], [-5.36, 2.48, 8.31], [-7.14, 1.02, 8.89], [-5.36, 3.42, 10.32], [-7.14, 4.76, 11.07], [-5.36, 1.37, 11.82], [-7.14, 3.75, 13.19], [-5.36, 2.39, 13.94], [-7.14, 1.02, 14.69], [-5.36, 3.4, 16.06], [-7.14, 0.0, 16.81], [-5.36, 1.37, 17.56], [-7.14, 3.75, 18.93], [-5.36, 2.39, 19.68], [-7.14, 1.02, 20.43], [-5.36, 3.4, 21.8], [-7.14, 0.0, 22.56], [-5.36, 1.37, 23.31], [-7.14, 3.75, 24.68], [-5.37, 2.38, 25.44], [-7.14, 1.02, 26.18], [-5.39, 3.41, 27.62], [-7.19, 0.07, 28.28], [-5.36, 1.34, 28.99], [-3.57, 3.74, 7.41], [-1.79, 2.48, 8.31], [-3.57, 1.02, 8.89], [-1.79, 3.42, 10.32], [-3.57, 4.76, 11.07], [-1.79, 1.37, 11.82], [-3.57, 3.75, 13.19], [-1.79, 2.39, 13.94], [-3.57, 1.02, 14.69], [-1.79, 3.4, 16.06], [-3.57, 0.0, 16.81], [-1.79, 1.37, 17.56], [-3.57, 3.75, 18.93], [-1.79, 2.39, 19.68], [-3.57, 1.02, 20.43], [-1.79, 3.4, 21.8], [-3.57, 0.0, 22.56], [-1.79, 1.37, 23.31], [-3.58, 3.75, 24.68], [-1.78, 2.39, 25.43], [-3.58, 1.02, 26.16], [-1.75, 3.44, 27.57], [-3.56, 0.04, 28.21], [-1.79, 1.42, 28.96], [-0.0, 3.74, 7.41], [-8.93, 2.48, 8.31], [-0.0, 1.02, 8.89], [-8.93, 3.42, 10.32], [-0.0, 4.76, 11.07], [-8.93, 1.37, 11.82], [0.0, 3.75, 13.19], [-8.93, 2.39, 13.94], [0.0, 1.02, 14.69], [-8.93, 3.4, 16.06], [0.0, 0.0, 16.81], [-8.93, 1.37, 17.56], [0.0, 3.75, 18.93], [-8.93, 2.39, 19.68], [0.0, 1.02, 20.43], [-8.93, 3.4, 21.8], [0.0, 0.0, 22.56], [-8.93, 1.37, 23.31], [-10.72, 3.75, 24.67], [-8.93, 2.39, 25.41], [-10.72, 1.02, 26.17], [-8.95, 3.45, 27.53], [-10.7, 0.07, 28.29], [-8.94, 1.52, 28.96], [-5.59, 3.88, 48.48], [-8.27, 4.34, 48.48], [-7.11, 3.06, 47.63], [-9.79, 0.39, 47.63], [-8.71, 1.96, 47.62], [-6.03, 1.48, 47.62], [-9.65, 4.58, 45.83], [-6.97, 3.64, 45.83], [-7.72, 1.4, 44.5], [-10.4, 2.05, 44.49], [-9.28, 0.5, 44.1], [-6.61, 2.95, 44.1], [-5.67, 4.48, 43.25], [-8.34, 3.75, 43.25], [-9.35, 1.36, 42.15], [-6.67, 2.09, 42.15], [-5.74, 0.55, 41.3], [-8.4, 2.87, 41.3], [-7.29, 4.43, 40.91], [-9.97, 3.79, 40.92], [-8.05, 2.19, 39.55], [-5.41, 1.26, 39.56], [-6.18, 3.79, 38.2], [-8.87, 4.43, 38.2], [-7.74, 2.9, 37.81], [-10.43, 0.58, 37.82], [-9.48, 2.09, 36.96], [-6.8, 1.36, 36.96], [-7.8, 3.74, 35.84], [-10.46, 4.47, 35.84], [-9.51, 2.99, 34.92], [-6.85, 0.5, 35.0], [-5.73, 2.05, 34.62], [-8.41, 1.41, 34.61], [-6.55, 4.53, 33.28], [-9.18, 3.64, 33.15], [-10.23, 1.6, 31.64], [-7.48, 1.91, 31.64], [-6.28, 0.42, 31.52], [-9.0, 3.03, 31.32], [-7.71, 4.26, 30.42], [-5.12, 3.81, 30.82], [-0.23, 3.88, 48.48], [-2.91, 4.34, 48.48], [-1.75, 3.06, 47.63], [-4.43, 0.39, 47.63], [-3.35, 1.96, 47.62], [-0.67, 1.48, 47.62], [-4.29, 4.58, 45.83], [-1.61, 3.64, 45.83], [-2.36, 1.4, 44.5], [-5.04, 2.05, 44.49], [-3.93, 0.5, 44.1], [-1.25, 2.95, 44.1], [-0.31, 4.48, 43.25], [-2.98, 3.75, 43.25], [-3.99, 1.36, 42.15], [-1.32, 2.09, 42.15], [-0.38, 0.55, 41.3], [-3.04, 2.87, 41.3], [-1.93, 4.43, 40.91], [-4.61, 3.79, 40.92], [-2.7, 2.19, 39.55], [-0.05, 1.26, 39.56], [-0.82, 3.79, 38.2], [-3.51, 4.43, 38.2], [-2.38, 2.9, 37.81], [-5.07, 0.58, 37.82], [-4.12, 2.09, 36.96], [-1.44, 1.36, 36.96], [-2.42, 3.76, 35.88], [-5.12, 4.49, 35.88], [-4.18, 2.94, 35.09], [-1.47, 0.49, 35.0], [-0.35, 2.03, 34.61], [-3.03, 1.43, 34.64], [-1.09, 4.5, 33.28], [-3.79, 3.8, 33.42], [-4.75, 1.47, 31.97], [-2.13, 1.86, 31.96], [-1.0, 0.42, 31.51], [-3.64, 3.01, 31.75], [-2.5, 4.19, 30.72], [-10.47, 4.04, 30.39]], "largest_force_eV_per_A": 0.022}, "notes_on_the_results": {"warnings": ["Alone, the slab of FeSe₂ has states deep in its gap, as a face that isn't fully reconstructed does. Its bare levels, the dipole and the work may therefore be far from a real surface's, and so may the line-up where the crystals hardly bond.", "The comparison with measurements had no search of the whole zone, and took every spin–orbit shift from r²SCAN, so it doesn't test how the edges of FeSe₂ are found here."]}, "run_times": ["structure search with the learned potential PET-MAD and D3 (156 atoms): 324 s on 16 vCPUs (AMD EPYC).", "r²SCAN+rVV10 potentials and edges of a bulk crystal in our DFT code, 2 runs (6 to 14 atoms): 6 to 9 s each on 16 vCPUs (AMD EPYC, Intel Xeon).", "HSE06 band edges of a bulk crystal in our DFT code, 2 runs (6 to 14 atoms): 10 to 12 s each on 16 vCPUs (AMD EPYC).", "r²SCAN+rVV10 relaxation of a slab in our DFT code, 3 runs (72 to 156 atoms): 67 to 1,001 s each on 16 vCPUs (AMD EPYC, Intel Xeon).", "r²SCAN+rVV10 single point of a slab in our DFT code, 3 runs (72 to 156 atoms): 31 to 272 s each on 16 vCPUs (AMD EPYC, Intel Xeon).", "HSE06 band edges of FeSe₂, at listed points and over the zone, in our DFT code (6 atoms): 11 s on 16 vCPUs (AMD EPYC).", "HSE06 band edges of Ta₂O₅, at listed points and over the zone, in our DFT code (14 atoms): 20 s on 16 vCPUs (AMD EPYC)."]}